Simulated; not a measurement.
{"material": "R-3m Bi₂GeTe₄(0001) on P3₁21 Te(10-10)", "family": "junctions of semiconductors and insulators", "design": {"substrate": "Te", "film": "Bi2GeTe4", "fit": 1}, "method": "One abrupt interface between two stoichiometric slabs in vacuum, at 0 K, with the film strained to the substrate. Indices are on the axes of each space group's standard setting. Each crystal was relaxed beforehand in r²SCAN+rVV10 in VASP. The learned potential PET-MAD ranked its faces and endings, and with D3 chose the arrangement, and but for magnetic metals and some other magnets set the film's thinning and inner displacements and each slab's far face, which DFT holds as they are. r²SCAN+rVV10 in our DFT code (PAW, 480 eV, dipole correction) relaxed up to 6 Å on each side of the interface, and the same atoms of each slab alone, for up to three pairs of endings. The values are those of the pair with the highest work of separation less the cost of its two cuts, which is the potential's less what the bare slabs gain in DFT. Band edges are those of the unstrained bulk crystals in HSE06, plus any spin–orbit shift, lined up by the atoms' potentials in each slab's middle, and followed to the interface along any field there. The spin–orbit shifts of Te and Bi₂GeTe₄ are HSE06's own, on that build. They're how far the whole zone's edges move, against the mean potential, when the coupling is turned on.", "check_against_measurements": {"summary": "The valence offsets were compared with published measurements on 103 pairs, whatever face was measured, and the conduction offsets on 40, many of them derived from measured gaps. They were 0.91 and 0.93 eV off (root mean square). Half of the valence offsets were within 0.38 eV, but 19 missed by over 1 eV, and the worst by 3.9 eV. Sorted afterwards, those with a face that is said to be made neutral by a partly filled plane, or with a warning of a field, did no better than predicting no change, and those with a gap of over 6 eV were about 1.2 eV off. The work and the dipole are unchecked. About a fifth of the library was added after this comparison: most of its magnets, ordered alloys and semimetals, every crystal of over 24 atoms, and those with Pr, Nd or a noble gas.", "properties": {"valence offset": {"bar": "missed, with a mean error in a change of 0.92 eV, against a bar of 0.35 and 1.76 for predicting no change", "least_change_taken_as_resolved": "0.95 eV"}, "conduction offset": {"bar": "missed, with a mean error in a change of 0.70 eV, against a bar of 0.35 and 1.42 for predicting no change", "least_change_taken_as_resolved": "0.95 eV"}}}, "known_limit": "Our DFT code often warns that a k-mesh, which is shifted off Γ, lacks the crystal's symmetry. For 107 bulk crystals with that warning, the HSE06 gaps were within 0.1 eV of VASP's. Its effect on the slabs is untested.", "warnings": ["Nothing tests how far the two crystals would react in time, or whether this interface could be grown. Other faces, endings or oxygen contents can give very different values."], "caution": "Some of these results are doubtful; see the notes after them.", "substrate": {"formula": "Te", "space_group": "P3_121", "lattice_lengths_A": [4.467, 4.467, 5.95], "face": "(10-10)", "cells_in_the_ending": 1, "outer_planes_before_relaxing": "Te, Te at 1.0 Å, Te at 2.1 Å", "hse06_gap_eV": 0.36, "r2scan_rvv10_gap_without_spin_orbit_coupling_eV": 0.34, "spin_orbit_coupling_included": true, "bare_ionisation_energy_eV": 4.66, "bare_electron_affinity_eV": 4.31}, "film": {"formula": "Bi2GeTe4", "space_group": "R-3m", "lattice_lengths_A": [4.333, 4.333, 42.277], "face": "(0001)", "cells_in_the_ending": 1, "outer_planes_before_relaxing": "Te, Bi at 1.7 Å", "on_the_relaxed_bare_face": "each element's outermost atom lies at a depth of 0.0 Å for Te, 1.8 Å for Bi and 5.5 Å for Ge", "note": "The lattice lengths are the unstrained crystal's, and the bare levels the strained film's.", "hse06_gap_eV": 0.11, "r2scan_rvv10_gap_without_spin_orbit_coupling_eV": 0.88, "spin_orbit_coupling_included": true, "bare_ionisation_energy_eV": 5.09, "bare_electron_affinity_eV": 4.99}, "fit": "10 cells of Bi₂GeTe₄(0001) on 6 of Te(10-10), with [10-10] along [1-21-3], in 159.5 Å² and 248 atoms; the film is strained by +1.9% and −3.7% in the plane and +1.6% along its normal", "values": {"valence_offset_eV": null, "conduction_offset_eV": null, "work_of_separation_J_per_m2": 0.24, "shortest_distance_across_A": 3.51, "interface_dipole_eV": null, "alignment": null}, "standard_errors": {}, "definitions": {"valence_offset_eV": "The film's valence edge less the substrate's.", "conduction_offset_eV": "The film's conduction edge less the substrate's.", "work_of_separation_J_per_m2": "The energy to part the interface into two relaxed slabs, with the film still strained.", "shortest_distance_across_A": "The shortest distance between an atom of the substrate and one of the film.", "interface_dipole_eV": "How far joining raises the film's levels against the substrate's, from where a common vacuum level puts them."}, "search": ["the learned potential PET-MAD, with D3's dispersion, relaxed 32 placings, and has a work of separation of 0.25 J/m² for this one", "Te ends, before relaxing and in one cell of its face, in Te, Te at 1.0 Å, Te at 2.1 Å", "Bi₂GeTe₄ ends, before relaxing and in one cell of its face, in Te, Bi at 1.7 Å"], "other_endings": [], "bonding": "shortest distance across 3.51 Å (Te–Te, the film's atom first); contacts within 1.17 times their covalent radii and 0.7 Å of both atoms' shortest: none", "structure": {"cell_A": [[4.467, 5.95, 0.0], [-17.866, 11.901, 0.0], [0.0, 0.0, 64.0]], "symbols": "Te Te Te Te Te Te Te Te Te Te Te Te Te Te Te Te Te Te Te Te Te Te Te Te Te Te Te Te Te Te Te Te Te Te Te Te Te Te Te Te Te Te Te Te Te Te Te Te Te Te Te Te Te Te Te Te Te Te Te Te Te Te Te Te Te Te Te Te Te Te Te Te Te Te Te Te Te Te Te Te Te Te Te Te Te Te Te Te Te Te Te Te Te Te Te Te Te Te Te Te Te Te Te Te Te Te Te Te Te Bi Te Ge Te Bi Te Te Bi Te Ge Te Bi Te Te Bi Te Ge Te Bi Te Te Bi Te Ge Te Bi Te Te Bi Te Ge Te Bi Te Te Bi Te Ge Te Bi Te Te Bi Te Ge Te Bi Te Te Bi Te Ge Te Bi Te Te Bi Te Ge Te Bi Te Te Bi Te Ge Te Bi Te Te Bi Te Ge Te Bi Te Te Bi Te Ge Te Bi Te Te Bi Te Ge Te Bi Te Te Bi Te Ge Te Bi Te Te Bi Te Ge Te Bi Te Te Bi Te Ge Te Bi Te Te Bi Te Ge Te Bi Te Te Bi Te Ge Te Bi Te Te Bi Te Ge Te Bi Te Te Bi Te Ge Te Bi Te", "substrate_atoms": 108, "positions_from_the_learned_potential_A": [[-10.65, 11.79, 6.98], [-12.33, 13.8, 7.9], [-10.58, 15.78, 9.01], [-12.83, 11.89, 10.9], [-10.12, 13.88, 11.92], [-12.81, 15.87, 12.94], [-10.57, 11.9, 14.76], [-12.35, 13.88, 15.79], [-10.57, 15.87, 16.81], [-12.81, 11.9, 18.63], [-10.12, 13.88, 19.65], [-12.81, 15.87, 20.68], [-10.57, 11.9, 22.5], [-12.35, 13.88, 23.52], [-10.59, 15.88, 24.55], [-12.82, 11.98, 26.46], [-10.17, 13.98, 27.56], [-12.96, 15.97, 28.5], [-6.18, 5.84, 6.98], [-7.86, 7.85, 7.9], [-6.12, 9.83, 9.01], [-8.36, 5.94, 10.9], [-5.65, 7.93, 11.92], [-8.34, 9.92, 12.94], [-6.11, 5.95, 14.76], [-7.88, 7.93, 15.79], [-6.11, 9.92, 16.81], [-8.34, 5.95, 18.63], [-5.65, 7.93, 19.65], [-8.34, 9.92, 20.68], [-6.11, 5.95, 22.5], [-7.88, 7.93, 23.52], [-6.14, 9.93, 24.55], [-8.47, 6.02, 26.43], [-5.76, 7.97, 27.47], [-8.56, 10.04, 28.4], [-6.18, 11.79, 6.98], [-7.86, 13.8, 7.9], [-10.58, 9.83, 9.01], [-8.36, 11.89, 10.9], [-10.12, 7.93, 11.92], [-12.81, 9.92, 12.94], [-6.11, 11.9, 14.76], [-7.88, 13.88, 15.79], [-10.57, 9.92, 16.81], [-8.34, 11.9, 18.63], [-10.12, 7.93, 19.65], [-12.81, 9.92, 20.68], [-6.11, 11.9, 22.5], [-7.88, 13.88, 23.52], [-10.58, 9.92, 24.54], [-8.46, 12.02, 26.39], [-10.25, 8.0, 27.49], [-12.88, 10.01, 28.49], [-1.72, 5.84, 6.98], [-3.4, 7.85, 7.9], [-1.65, 9.83, 9.01], [-3.89, 5.94, 10.9], [-1.18, 7.93, 11.92], [-3.87, 9.92, 12.94], [-1.64, 5.95, 14.76], [-3.42, 7.93, 15.79], [-1.64, 9.92, 16.81], [-3.87, 5.95, 18.63], [-1.18, 7.93, 19.65], [-3.87, 9.92, 20.68], [-1.64, 5.95, 22.5], [-3.42, 7.93, 23.52], [-1.66, 9.93, 24.54], [-3.94, 6.07, 26.39], [-1.17, 8.04, 27.55], [-4.12, 9.99, 28.45], [-15.12, 11.79, 6.98], [1.07, 1.9, 7.9], [2.82, 3.88, 9.01], [-17.29, 11.89, 10.9], [-14.58, 13.88, 11.92], [0.59, 3.97, 12.94], [-15.04, 11.9, 14.76], [1.05, 1.98, 15.79], [2.83, 3.97, 16.81], [-17.27, 11.9, 18.63], [-14.58, 13.88, 19.65], [0.59, 3.97, 20.68], [-15.04, 11.9, 22.5], [1.05, 1.98, 23.52], [2.81, 3.98, 24.54], [-17.3, 11.97, 26.45], [-14.61, 13.95, 27.49], [0.67, 4.05, 28.36], [2.75, 5.84, 6.98], [1.07, 7.85, 7.9], [-1.65, 3.88, 9.01], [0.57, 5.94, 10.9], [-1.18, 1.98, 11.92], [-3.87, 3.97, 12.94], [2.83, 5.95, 14.76], [1.05, 7.93, 15.79], [-1.64, 3.97, 16.81], [0.59, 5.95, 18.63], [-1.18, 1.98, 19.65], [-3.87, 3.97, 20.68], [2.83, 5.95, 22.5], [1.05, 7.93, 23.52], [-1.66, 3.99, 24.55], [0.6, 6.09, 26.4], [-1.13, 2.08, 27.53], [-4.01, 4.17, 28.46], [-13.51, 12.04, 57.02], [-0.74, 0.58, 55.26], [-16.12, 12.31, 53.14], [-13.63, 12.15, 51.49], [-0.85, 0.65, 49.82], [-16.19, 12.36, 47.71], [-13.7, 12.19, 45.94], [-15.07, 10.12, 42.71], [-16.13, 12.33, 40.95], [-13.62, 12.13, 38.83], [-14.67, 14.33, 37.17], [-16.21, 12.38, 35.51], [-13.72, 12.21, 33.37], [-14.82, 14.43, 31.62], [-9.93, 9.66, 57.02], [-15.03, 10.1, 55.26], [-12.55, 9.93, 53.14], [-10.06, 9.77, 51.49], [-15.14, 10.17, 49.82], [-12.62, 9.98, 47.71], [-10.12, 9.81, 45.94], [-11.49, 7.74, 42.71], [-12.56, 9.95, 40.95], [-10.05, 9.75, 38.83], [-11.1, 11.95, 37.17], [-12.64, 10.0, 35.5], [-10.17, 9.83, 33.36], [-11.23, 12.04, 31.58], [-9.49, 13.83, 57.02], [-14.58, 14.26, 55.26], [-12.1, 14.09, 53.14], [-9.61, 13.93, 51.49], [-14.7, 14.34, 49.82], [-12.17, 14.15, 47.71], [-9.68, 13.97, 45.94], [-11.05, 11.9, 42.71], [-12.11, 14.11, 40.95], [-9.6, 13.92, 38.83], [-15.12, 10.16, 37.17], [-12.19, 14.16, 35.51], [-9.71, 13.99, 33.37], [-15.27, 10.27, 31.62], [-6.36, 7.28, 57.02], [-11.46, 7.72, 55.26], [-8.98, 7.55, 53.14], [-6.49, 7.39, 51.49], [-11.57, 7.79, 49.82], [-9.05, 7.6, 47.71], [-6.55, 7.43, 45.94], [-7.92, 5.36, 42.71], [-8.99, 7.57, 40.95], [-6.48, 7.37, 38.83], [-7.53, 9.57, 37.17], [-9.06, 7.64, 35.52], [-6.54, 7.44, 33.44], [-7.61, 9.64, 31.7], [-5.91, 11.45, 57.02], [-11.01, 11.88, 55.26], [-8.53, 11.71, 53.14], [-6.04, 11.55, 51.49], [-11.12, 11.96, 49.82], [-8.6, 11.77, 47.71], [-6.1, 11.59, 45.94], [-7.47, 9.52, 42.71], [-8.54, 11.73, 40.95], [-6.03, 11.54, 38.83], [-11.55, 7.78, 37.17], [-8.62, 11.79, 35.5], [-6.11, 11.64, 33.42], [-11.68, 7.86, 31.59], [-2.79, 4.9, 57.02], [-7.88, 5.34, 55.26], [-5.4, 5.17, 53.14], [-2.91, 5.0, 51.49], [-8.0, 5.41, 49.82], [-5.47, 5.22, 47.71], [-2.98, 5.05, 45.94], [-4.35, 2.98, 42.71], [-5.41, 5.19, 40.95], [-2.9, 4.99, 38.83], [-3.95, 7.19, 37.17], [-5.51, 5.23, 35.55], [-3.02, 5.08, 33.43], [-4.08, 7.28, 31.6], [-2.34, 9.07, 57.02], [-7.44, 9.5, 55.26], [-4.96, 9.33, 53.14], [-2.47, 9.17, 51.49], [-7.55, 9.58, 49.82], [-5.03, 9.39, 47.71], [-2.53, 9.21, 45.94], [-3.9, 7.14, 42.71], [-4.97, 9.35, 40.95], [-2.46, 9.16, 38.83], [-7.97, 5.4, 37.17], [-5.04, 9.43, 35.54], [-2.58, 9.23, 33.41], [-8.06, 5.56, 31.67], [0.79, 2.52, 57.02], [-4.31, 2.96, 55.26], [-1.83, 2.79, 53.14], [0.66, 2.62, 51.49], [-4.42, 3.03, 49.82], [-1.9, 2.84, 47.71], [0.6, 2.67, 45.94], [-0.77, 0.6, 42.71], [-1.84, 2.81, 40.95], [0.67, 2.61, 38.83], [-0.38, 4.81, 37.17], [-1.93, 2.86, 35.53], [0.55, 2.67, 33.39], [-0.57, 4.92, 31.68], [1.23, 6.69, 57.02], [-3.86, 7.12, 55.26], [-1.38, 6.95, 53.14], [1.11, 6.79, 51.49], [-3.98, 7.2, 49.82], [-1.45, 7.01, 47.71], [1.04, 6.83, 45.94], [-0.33, 4.76, 42.71], [-1.4, 6.97, 40.95], [1.12, 6.78, 38.83], [-4.4, 3.02, 37.17], [-1.48, 7.03, 35.53], [1.03, 6.83, 33.44], [-4.53, 3.08, 31.7], [-13.06, 16.21, 57.02], [-0.29, 4.74, 55.26], [2.19, 4.57, 53.14], [-13.18, 16.31, 51.49], [-0.4, 4.82, 49.82], [2.12, 4.63, 47.71], [-13.25, 16.35, 45.94], [-14.62, 14.28, 42.71], [2.18, 4.59, 40.95], [-13.18, 16.3, 38.83], [-0.83, 0.64, 37.17], [2.09, 4.62, 35.53], [-13.29, 16.38, 33.38], [-0.98, 0.73, 31.61]], "relaxed_positions_A": [[-10.65, 11.79, 6.98], [-12.33, 13.8, 7.9], [-10.58, 15.78, 9.01], [-12.83, 11.89, 10.9], [-10.12, 13.88, 11.92], [-12.81, 15.87, 12.94], [-10.57, 11.9, 14.76], [-12.35, 13.88, 15.79], [-10.57, 15.87, 16.81], [-12.81, 11.9, 18.63], [-10.12, 13.88, 19.65], [-12.81, 15.87, 20.68], [-10.57, 11.9, 22.5], [-12.35, 13.88, 23.52], [-10.58, 15.89, 24.54], [-12.8, 11.95, 26.41], [-10.2, 13.94, 27.45], [-12.99, 15.94, 28.39], [-6.18, 5.84, 6.98], [-7.86, 7.85, 7.9], [-6.12, 9.83, 9.01], [-8.36, 5.94, 10.9], [-5.65, 7.93, 11.92], [-8.34, 9.92, 12.94], [-6.11, 5.95, 14.76], [-7.88, 7.93, 15.79], [-6.11, 9.92, 16.81], [-8.34, 5.95, 18.63], [-5.65, 7.93, 19.65], [-8.34, 9.92, 20.68], [-6.11, 5.95, 22.5], [-7.88, 7.93, 23.52], [-6.12, 9.94, 24.54], [-8.42, 5.97, 26.4], [-5.79, 7.92, 27.36], [-8.55, 9.99, 28.31], [-6.18, 11.79, 6.98], [-7.86, 13.8, 7.9], [-10.58, 9.83, 9.01], [-8.36, 11.89, 10.9], [-10.12, 7.93, 11.92], [-12.81, 9.92, 12.94], [-6.11, 11.9, 14.76], [-7.88, 13.88, 15.79], [-10.57, 9.92, 16.81], [-8.34, 11.9, 18.63], [-10.12, 7.93, 19.65], [-12.81, 9.92, 20.68], [-6.11, 11.9, 22.5], [-7.88, 13.88, 23.52], [-10.57, 9.93, 24.53], [-8.42, 11.97, 26.34], [-10.27, 7.94, 27.38], [-12.9, 9.98, 28.41], [-1.72, 5.84, 6.98], [-3.4, 7.85, 7.9], [-1.65, 9.83, 9.01], [-3.89, 5.94, 10.9], [-1.18, 7.93, 11.92], [-3.87, 9.92, 12.94], [-1.64, 5.95, 14.76], [-3.42, 7.93, 15.79], [-1.64, 9.92, 16.81], [-3.87, 5.95, 18.63], [-1.18, 7.93, 19.65], [-3.87, 9.92, 20.68], [-1.64, 5.95, 22.5], [-3.42, 7.93, 23.52], [-1.64, 9.94, 24.53], [-3.9, 6.03, 26.33], [-1.22, 7.99, 27.44], [-4.12, 9.94, 28.37], [-15.12, 11.79, 6.98], [1.07, 1.9, 7.9], [2.82, 3.88, 9.01], [-17.29, 11.89, 10.9], [-14.58, 13.88, 11.92], [0.59, 3.97, 12.94], [-15.04, 11.9, 14.76], [1.05, 1.98, 15.79], [2.83, 3.97, 16.81], [-17.27, 11.9, 18.63], [-14.58, 13.88, 19.65], [0.59, 3.97, 20.68], [-15.04, 11.9, 22.5], [1.05, 1.98, 23.52], [2.83, 3.99, 24.53], [-17.3, 11.94, 26.4], [-14.67, 13.9, 27.38], [0.6, 4.01, 28.27], [2.75, 5.84, 6.98], [1.07, 7.85, 7.9], [-1.65, 3.88, 9.01], [0.57, 5.94, 10.9], [-1.18, 1.98, 11.92], [-3.87, 3.97, 12.94], [2.83, 5.95, 14.76], [1.05, 7.93, 15.79], [-1.64, 3.97, 16.81], [0.59, 5.95, 18.63], [-1.18, 1.98, 19.65], [-3.87, 3.97, 20.68], [2.83, 5.95, 22.5], [1.05, 7.93, 23.52], [-1.64, 3.99, 24.53], [0.6, 6.04, 26.35], [-1.22, 2.04, 27.4], [-4.02, 4.12, 28.36], [-13.5, 12.06, 57.0], [-0.73, 0.59, 55.24], [-16.11, 12.32, 53.12], [-13.62, 12.16, 51.47], [-0.84, 0.66, 49.8], [-16.18, 12.37, 47.69], [-13.69, 12.2, 45.92], [-15.06, 10.13, 42.69], [-16.12, 12.34, 40.93], [-13.61, 12.14, 38.81], [-14.66, 14.34, 37.15], [-16.21, 12.37, 35.47], [-13.72, 12.22, 33.34], [-14.83, 14.42, 31.59], [-9.92, 9.68, 57.0], [-15.02, 10.11, 55.24], [-12.54, 9.94, 53.12], [-10.05, 9.78, 51.47], [-15.13, 10.19, 49.8], [-12.61, 9.99, 47.69], [-10.11, 9.82, 45.92], [-11.48, 7.75, 42.69], [-12.55, 9.96, 40.93], [-10.04, 9.76, 38.81], [-11.09, 11.96, 37.15], [-12.64, 9.99, 35.46], [-10.17, 9.84, 33.34], [-11.24, 12.04, 31.55], [-9.48, 13.84, 57.0], [-14.57, 14.27, 55.24], [-12.09, 14.1, 53.12], [-9.6, 13.94, 51.47], [-14.69, 14.35, 49.8], [-12.16, 14.16, 47.69], [-9.67, 13.99, 45.92], [-11.04, 11.91, 42.69], [-12.1, 14.12, 40.93], [-9.59, 13.93, 38.81], [-15.11, 10.17, 37.15], [-12.19, 14.16, 35.47], [-9.71, 14.0, 33.33], [-15.28, 10.26, 31.59], [-6.35, 7.3, 57.0], [-11.45, 7.73, 55.24], [-8.97, 7.56, 53.12], [-6.48, 7.4, 51.47], [-11.56, 7.81, 49.8], [-9.04, 7.61, 47.69], [-6.54, 7.44, 45.92], [-7.91, 5.37, 42.69], [-8.98, 7.58, 40.93], [-6.47, 7.38, 38.81], [-7.52, 9.58, 37.15], [-9.06, 7.63, 35.48], [-6.54, 7.45, 33.42], [-7.61, 9.64, 31.67], [-5.9, 11.46, 57.0], [-11.0, 11.89, 55.24], [-8.52, 11.72, 53.12], [-6.03, 11.56, 51.47], [-11.11, 11.97, 49.8], [-8.59, 11.78, 47.69], [-6.09, 11.61, 45.92], [-7.46, 9.53, 42.69], [-8.53, 11.74, 40.93], [-6.02, 11.55, 38.81], [-11.54, 7.79, 37.15], [-8.62, 11.78, 35.47], [-6.12, 11.64, 33.39], [-11.68, 7.86, 31.57], [-2.78, 4.92, 57.0], [-7.87, 5.35, 55.24], [-5.39, 5.18, 53.12], [-2.9, 5.02, 51.47], [-7.99, 5.43, 49.8], [-5.46, 5.23, 47.69], [-2.97, 5.06, 45.92], [-4.34, 2.99, 42.69], [-5.4, 5.2, 40.93], [-2.89, 5.0, 38.81], [-3.94, 7.2, 37.15], [-5.5, 5.22, 35.52], [-3.02, 5.08, 33.4], [-4.09, 7.28, 31.59], [-2.33, 9.08, 57.0], [-7.43, 9.51, 55.24], [-4.95, 9.34, 53.12], [-2.46, 9.18, 51.47], [-7.54, 9.59, 49.8], [-5.02, 9.4, 47.69], [-2.52, 9.23, 45.92], [-3.89, 7.15, 42.69], [-4.96, 9.36, 40.93], [-2.45, 9.17, 38.81], [-7.96, 5.41, 37.15], [-5.04, 9.42, 35.5], [-2.58, 9.23, 33.37], [-8.08, 5.54, 31.64], [0.8, 2.54, 57.0], [-4.3, 2.97, 55.24], [-1.82, 2.8, 53.12], [0.67, 2.64, 51.47], [-4.41, 3.04, 49.8], [-1.89, 2.85, 47.69], [0.61, 2.68, 45.92], [-0.76, 0.61, 42.69], [-1.83, 2.82, 40.93], [0.68, 2.62, 38.81], [-0.37, 4.82, 37.15], [-1.92, 2.86, 35.49], [0.55, 2.68, 33.36], [-0.57, 4.92, 31.66], [1.24, 6.7, 57.0], [-3.85, 7.13, 55.24], [-1.37, 6.96, 53.12], [1.12, 6.8, 51.47], [-3.97, 7.21, 49.8], [-1.44, 7.02, 47.69], [1.05, 6.85, 45.92], [-0.32, 4.77, 42.69], [-1.39, 6.98, 40.93], [1.13, 6.79, 38.81], [-4.39, 3.03, 37.15], [-1.48, 7.03, 35.49], [1.02, 6.84, 33.42], [-4.54, 3.07, 31.67], [-13.05, 16.22, 57.0], [-0.28, 4.75, 55.24], [2.2, 4.58, 53.12], [-13.18, 16.32, 51.47], [-0.39, 4.83, 49.8], [2.13, 4.64, 47.69], [-13.24, 16.37, 45.92], [-14.61, 14.29, 42.69], [2.19, 4.6, 40.93], [-13.17, 16.31, 38.81], [-0.82, 0.65, 37.15], [2.1, 4.62, 35.5], [-13.29, 16.38, 33.35], [-0.98, 0.73, 31.59]], "largest_force_eV_per_A": 0.024}, "notes_on_the_results": {"warnings": ["Spin–orbit coupling may close or invert Bi₂GeTe₄'s gap, so its edges may be out by a few tenths of an eV.", "The comparison with measurements had no search of the whole zone, and took every spin–orbit shift from r²SCAN, so it doesn't test how the edges of Te and Bi₂GeTe₄ are found here."], "why_null": "Values of valence_offset_eV, conduction_offset_eV, interface_dipole_eV and alignment that aren't known to be sound are left out."}, "run_times": ["structure search with the learned potential PET-MAD and D3 (248 atoms): 330 s on 16 vCPUs (AMD EPYC).", "r²SCAN+rVV10 potentials and edges of a bulk crystal in our DFT code, 2 runs (3 to 7 atoms): 4 to 7 s each on 16 vCPUs (AMD EPYC).", "HSE06 band edges of a bulk crystal in our DFT code, 2 runs (3 to 7 atoms): 7 to 14 s each on 16 vCPUs (AMD EPYC).", "r²SCAN+rVV10 relaxation of a slab in our DFT code (248 atoms): 1,462 s on 60 vCPUs (Intel Xeon).", "r²SCAN+rVV10 single point of a slab in our DFT code (248 atoms): 1,019 s on 60 vCPUs (Intel Xeon).", "r²SCAN+rVV10 relaxation of a slab in our DFT code, 2 runs (108 to 140 atoms): 231 to 460 s each on 16 vCPUs (AMD EPYC).", "r²SCAN+rVV10 single point of a slab in our DFT code, 2 runs (108 to 140 atoms): 216 to 324 s each on 16 vCPUs (AMD EPYC, Intel Xeon).", "r²SCAN+rVV10 relaxation of a slab in our DFT code, with no result as it stopped with an error, 2 runs: 453 to 472 s each on 16 vCPUs (Intel Xeon).", "HSE06 band edges of Te, at listed points and over the zone, in our DFT code (3 atoms): 18 s on 16 vCPUs (AMD EPYC).", "HSE06 band edges of Te over the zone, without and with spin–orbit coupling, each started from r²SCAN, in our DFT code (3 atoms): 130 s on 16 vCPUs (Intel Xeon).", "HSE06 band edges of Bi₂GeTe₄, at listed points and over the zone, in our DFT code (7 atoms): 21 s on 16 vCPUs (Intel Xeon).", "HSE06 band edges of Bi₂GeTe₄ over the zone, without and with spin–orbit coupling, each started from r²SCAN, in our DFT code (7 atoms): 93 s on 16 vCPUs (Intel Xeon)."]}